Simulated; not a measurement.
{"property": "nucleation of a metal on a surface: a small cluster, flat against heaped", "metal": "Au", "atoms": 6, "substrate": "bare α-Al₂O₃(0001)", "series": ["Au clusters on bare α-Al₂O₃(0001), by the number of atoms", "Clusters of 6 atoms on bare α-Al₂O₃(0001), by the metal", "Clusters of 6 Au atoms, by the substrate"], "slab": "The slab was cut from the bulk crystal, with 4 Al–O₃–Al layers, of which the lowest is held. Its back is bare and relaxed. Its cell has 140 atoms.", "method": "Plane-wave PAW DFT, with a dipole correction, a 2×2 k-mesh and 0.03 eV of Gaussian smearing, from which the energies are extrapolated to none. r²SCAN+rVV10 (cutoff 570 eV) chose the structures. PBEsol (510 eV) and rev-vdW-DF2 (510 eV) relaxed those again wherever they give a value, with no wider search. All are on r²SCAN+rVV10's lattice. HSE06+D3(BJ) (510 eV) gives single points on r²SCAN+rVV10's structures. In the DFT code each final energy had a search for lower electronic states with collinear spins, which doesn't try every magnetic order. There is no spin–orbit, zero-point or thermal term, and no vibrations were calculated. The free atom is in each method's lowest state, which needn't be the real atom's.", "search": "The learned potentials PET-MAD-S v1.6.0 and PET-OMat-S v1.0.0 (with D3) and a third one relaxed 550 random, grown and altered starts, and any that split or came within 4.3 Å of its periodic image was dropped. r²SCAN+rVV10 at 450 eV on a 1×1 k-mesh shifted off Γ began to relax 20 of their low structures, and went on with 8, of which 3 had the full settings. A potential also chose some of the relaxations' steps, but every structure here ends on DFT's own forces (at most 0.06 eV/Å, or 0.08 in the other relaxed methods).", "definitions": "A cluster is heaped if an atom sits on top of others, or stands over 1.2 Å above one and clearly further from the slab, so an upright one counts. Any other is called flat, and can be tilted, puckered or even three-dimensional. Either may be a saddle. One under which a bond of the slab has parted counts apart, as reacted. Reactions, alloying and defects weren't searched for. But for their difference, the energies are of the lower of flat and heaped, and a positive binding is a gain.", "known_errors": "This method missed our own marks against measurements. In r²SCAN+rVV10, dimers' binding on metals had a median error of 47% (0.09 eV; always guessing the measured median gives 34%), too strong in 6 of 14, with the right sign in 10 of 11 changes over 0.1 eV. Lone atoms' binding, nearly all on metals, had a median error of 26% (0.53 eV; always guessing the measured median gives 15%), too strong in 21 of 26, with the right sign in 48 of 62 changes over 0.1 eV. Whether the flat cluster of six is the lower gave the observed wetting in 50 of 59 pairs, and wrongly said 'wets' in 9 and 'does not wet' in 0, while guessing that metals alone are wetted gets 50. No nitride, silica or passivated face was among these. A search of twice the effort from another seed, on 25 random pairs of this sort, ended over 0.1 eV lower for 8 of 129 structures and as much higher for 1 (by at most 1.2 eV, or 11% of that one's binding against free atoms). It found 6 forms that the first hadn't, and missed 3. With a denser mesh (and a metal one layer thicker) or a wider sheet, the binding per atom of 12 clusters of four against free atoms moved by at most 0.09 eV (2%). Heaped less flat moved by at most 0.11 eV (10% of its mean size), but for one case whose new search missed the lowest heap, by 2.0 eV.", "note": "Its flat form's atoms differ in height by 0.9 Å, so that form isn't a level layer.", "energies_eV": {"heaped less flat, for the whole cluster (positive if flat is lower)": {"r²SCAN+rVV10": 0.71, "PBEsol": 0.64, "rev-vdW-DF2": 0.44, "HSE06+D3(BJ)": 0.66}, "binding per atom, against lone adatoms": {"r²SCAN+rVV10": 1.54, "PBEsol": 1.68, "rev-vdW-DF2": 1.43, "HSE06+D3(BJ)": 1.54}, "binding of the last atom, against a lone adatom": {"r²SCAN+rVV10": 2.62, "PBEsol": 2.79, "rev-vdW-DF2": 2.24}, "energy per atom over the bulk metal": {"r²SCAN+rVV10": 1.06, "PBEsol": 1.04, "rev-vdW-DF2": 0.92}, "binding per atom, against free atoms": {"r²SCAN+rVV10": 2.76, "PBEsol": 2.69, "rev-vdW-DF2": 2.45, "HSE06+D3(BJ)": 2.5}, "binding against two clusters, of 4 and 2 atoms": {"r²SCAN+rVV10": 1.81, "PBEsol": 1.79, "rev-vdW-DF2": 1.4, "HSE06+D3(BJ)": 1.38}, "binding against two clusters, of 3 and 3 atoms": {"r²SCAN+rVV10": 2.41, "PBEsol": 2.46, "rev-vdW-DF2": 1.97}}, "agreement_on_the_sign": {"heaped less flat, for the whole cluster (positive if flat is lower)": "all 4 methods agree", "binding per atom, against lone adatoms": "all 4 methods agree"}, "structures_in_r²SCAN+rVV10": {"surface_cell_ang": [[12.58, 0.0], [-6.29, 10.89]], "flat": {"shape": "three-dimensional", "raised_atoms": 0, "distances_between_neighbours_ang": [2.61, 2.61, 2.62, 2.63, 2.63, 2.64, 2.86, 2.87, 2.9], "each_atom's_nearest_in_the_slab_ang": ["Al 2.55", "Al 2.54", "Al 2.56", "O 2.37, O 2.66", "O 2.44, O 2.64, O 2.71", "O 2.38, O 2.61, O 2.73"], "heights_over_the_clean_slab's_highest_atom_but_H_ang": [2.73, 2.72, 2.72, 1.9, 1.94, 1.89], "largest_move_of_a_slab_atom_but_H_ang": 0.49, "bader_charge_e": -0.38, "atoms'_Hirshfeld_moments_muB": [0.0, 0.0, 0.0, 0.0, 0.0, 0.0], "moment_of_the_cell_muB": 0.0, "highest_filled_and_lowest_empty_level_on_the_mesh_from_the_vacuum_eV": [-6.21, -4.03], "binding_within_the_cluster_lifted_off_and_frozen_eV": 12.32, "binding_of_that_frozen_cluster_to_the_slab_eV": 4.26, "distance_to_its_periodic_image_ang": 8.1, "atoms_from_its_middle_ang": ["Au 0.62 1.55 0.41", "Au -1.63 -0.23 0.40", "Au 1.02 -1.32 0.41", "Au -1.06 -2.67 -0.42", "Au 2.83 0.42 -0.38", "Au -1.77 2.25 -0.43"], "nearest_slab_atoms_ang": ["O -1.99 -3.52 -2.42", "O -1.98 3.53 -2.42", "O 4.14 -0.01 -2.39", "Al -2.58 -0.50 -1.94", "Al 0.93 2.53 -1.92", "Al 1.82 -2.02 -1.93", "O -2.88 1.11 -2.50", "O 2.48 1.98 -2.48", "O 0.56 -3.07 -2.49", "O 1.58 -0.46 -2.61", "O -1.10 -1.07 -2.62", "O -0.29 1.54 -2.61", "Al -1.70 2.04 -3.68", "Al -0.83 -2.54 -3.68", "Al 2.71 0.52 -3.69", "Al 5.48 1.04 -2.34"]}, "heaped": {"shape": "three-dimensional", "raised_atoms": 2, "distances_between_neighbours_ang": [2.55, 2.61, 2.62, 2.66, 2.71, 2.73, 2.73, 2.81, 2.89], "each_atom's_nearest_in_the_slab_ang": ["Al 3.64", "O 2.44, O 2.61, O 2.62", "O 2.13", "Al 2.49", "Al 4.35", "Al 2.53"], "heights_over_the_clean_slab's_highest_atom_but_H_ang": [3.39, 1.88, 1.97, 2.82, 4.4, 2.71], "largest_move_of_a_slab_atom_but_H_ang": 0.35, "bader_charge_e": -0.35, "atoms'_Hirshfeld_moments_muB": [0.0, 0.0, 0.0, 0.0, 0.0, 0.0], "moment_of_the_cell_muB": 0.0, "highest_filled_and_lowest_empty_level_on_the_mesh_from_the_vacuum_eV": [-5.44, -3.65], "binding_within_the_cluster_lifted_off_and_frozen_eV": 11.42, "binding_of_that_frozen_cluster_to_the_slab_eV": 4.45, "distance_to_its_periodic_image_ang": 7.8, "atoms_from_its_middle_ang": ["Au 0.58 -0.15 0.53", "Au -0.65 -1.96 -0.98", "Au -0.22 2.04 -0.89", "Au -2.16 0.08 -0.04", "Au 0.53 2.27 1.54", "Au 1.93 -2.28 -0.15"], "nearest_slab_atoms_ang": ["O -0.09 2.17 -3.02", "O -1.76 -2.88 -2.95", "Al -2.42 0.12 -2.52", "Al 2.08 -1.44 -2.53", "Al 1.23 3.25 -2.64", "O 0.79 -2.46 -3.09", "O -0.89 -0.45 -3.10", "O -2.66 1.74 -3.04", "Al -0.61 -1.92 -4.24", "O 3.62 -2.02 -3.01", "O -1.73 4.17 -3.00", "Al 0.30 0.60 -3.93"]}}, "states_in_HSE06+D3(BJ)": {"flat": {"moment_of_the_cell_muB": 0.0, "highest_filled_and_lowest_empty_level_on_the_mesh_from_the_vacuum_eV": [-6.38, -3.67]}, "heaped": {"moment_of_the_cell_muB": 0.0, "highest_filled_and_lowest_empty_level_on_the_mesh_from_the_vacuum_eV": [-5.64, -3.26]}, "clean slab": {"band_edges_from_the_vacuum_on_a_3x3_mesh_through_Gamma_eV": [-7.36, -1.19]}, "D3's_part_of_heaped_less_flat_which_can_jump_with_coordination_eV": 0.48}, "lone_adatom": {"binding_against_the_free_atom_eV": {"r²SCAN+rVV10": 1.23, "PBEsol": 1.01, "rev-vdW-DF2": 1.02, "HSE06+D3(BJ)": 0.96}, "in_r²SCAN+rVV10": {"each_atom's_nearest_in_the_slab_ang": ["O 2.29, Al 2.46"], "heights_over_the_clean_slab's_highest_atom_but_H_ang": [2.09], "largest_move_of_a_slab_atom_but_H_ang": 0.3, "bader_charge_e": -0.19, "atoms'_Hirshfeld_moments_muB": [0.7], "moment_of_the_cell_muB": 1.0, "highest_filled_and_lowest_empty_level_on_the_mesh_from_the_vacuum_eV": [-5.76, -4.33]}}, "free_atom's_unpaired_electrons": {"r²SCAN+rVV10": 1.0, "PBEsol": 1.0, "rev-vdW-DF2": 1.0, "HSE06+D3(BJ)": 1.0}, "bulk_metal_cohesive_energy_eV": {"r²SCAN+rVV10": 3.82, "PBEsol": 3.73, "rev-vdW-DF2": 3.37}, "clean_slab_in_r²SCAN+rVV10": {"band_edges_from_the_vacuum_on_a_3x3_mesh_through_Gamma_eV": [-6.64, -1.28]}, "other_runs": "Those of the lone adatom, the clean slab and the other references are in this pair's record of two atoms, and each smaller cluster's in its own.", "run_times": ["relaxations with a learned potential, and not DFT, 5 runs (146 atoms): 2 to 33 s each on one shared H100.", "search for a cluster's structures on the learned potential PET-MAD-S v1.6.0 (146 atoms): 1,640 s on 8 vCPUs (AMD EPYC).", "search for a cluster's structures on the learned potential PET-OMat-S v1.0.0 (146 atoms): 1,109 s on 8 vCPUs (AMD EPYC).", "r²SCAN+rVV10 points of a first look at a cluster, in the DFT code, 7 runs (146 atoms): 109 to 310 s each on 8 vCPUs (AMD EPYC, AMD EPYC 9755, Intel Xeon).", "r²SCAN+rVV10 points of a first look at a cluster (first steps chosen on PET-MAD-S v1.6.0, corrected to them), in the DFT code, 5 runs (146 atoms): 143 to 368 s each on 8 vCPUs (AMD EPYC, AMD EPYC 9755, Intel Xeon).", "r²SCAN+rVV10 points of a first look at a cluster (first steps chosen on PET-OMat-S v1.0.0, corrected to them), in the DFT code, 8 runs (146 atoms): 131 to 329 s each on 8 vCPUs (AMD EPYC, AMD EPYC 9755, Intel Xeon).", "r²SCAN+rVV10 points that relax a cluster (first steps chosen on PET-MAD-S v1.6.0, corrected to them), in the DFT code, 3 runs (146 atoms): 38 to 68 s each on 8 vCPUs (AMD EPYC, Intel Xeon).", "r²SCAN+rVV10 points that relax a cluster (first steps chosen on PET-OMat-S v1.0.0, corrected to them), in the DFT code, 2 runs (146 atoms): 96 to 157 s each on 8 vCPUs (Intel Xeon).", "r²SCAN+rVV10 points that relax a cluster, in the DFT code, 3 runs (146 atoms): 53 to 156 s each on 8 vCPUs (AMD EPYC 9755, Intel Xeon).", "r²SCAN+rVV10 points that relax a cluster, with the search for lower states (first steps chosen on PET-OMat-S v1.0.0, corrected to them), in the DFT code (146 atoms): 290 s on 16 vCPUs (AMD EPYC).", "r²SCAN+rVV10 points that relax a cluster, with the search for lower states, in the DFT code (146 atoms): 640 s on 16 vCPUs (AMD EPYC 9755).", "r²SCAN+rVV10 points that relax a cluster, with the search for lower states (first steps chosen on PET-MAD-S v1.6.0, corrected to them), in the DFT code (146 atoms): 630 s on 16 vCPUs (AMD EPYC).", "PBEsol points that relax a cluster, with the search for lower states (first steps chosen on PET-OMat-S v1.0.0, corrected to them), in the DFT code (146 atoms): 327 s on 16 vCPUs (Intel Xeon).", "rev-vdW-DF2 points that relax a cluster, with the search for lower states (first steps chosen on PET-OMat-S v1.0.0, corrected to them), in the DFT code (146 atoms): 299 s on 16 vCPUs (Intel Xeon).", "HSE06+D3(BJ) single point of a cluster on its slab, with the search for lower states, in the DFT code, 2 runs (146 atoms): 1,587 to 5,677 s each on 32 vCPUs (Intel Xeon).", "r²SCAN+rVV10 single points of a cluster lifted off its slab, with the search for lower states, in the DFT code, 2 runs (6 atoms): 102 to 160 s each on 8 vCPUs (AMD EPYC 9755).", "PBEsol points that relax a cluster, with the search for lower states, in the DFT code (146 atoms): 307 s on 16 vCPUs (Intel Xeon).", "rev-vdW-DF2 points that relax a cluster, with the search for lower states, in the DFT code (146 atoms): 396 s on 16 vCPUs (AMD EPYC)."]}